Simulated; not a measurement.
{"formula": "Y2O2(SeO4)", "space_group": "I4_1/acd", "property": "effective masses", "method": {"name": "r²SCAN without spin–orbit coupling or phonons, as the bare bands' conductivity masses, averaged over each edge's carriers at 300 K", "program": "The DFT code and BoltzTraP2 26.3.1", "known_error": "In our tests against HSE06 with spin–orbit coupling, r²SCAN's mean masses were 8% off for the electrons of 12 semiconductors and 13% off for the holes of nine, which were mostly too light."}, "notes": ["A carrier's mass is the harmonic mean over directions.", "The distance to the next band is the least at one k-point, among the states within 0.1 eV of the edge.", "Coordinates of k are in the reciprocal axes of the conventional cell.", "The remaining notes are on the crystal's structure and ground state.", "The gap in r²SCAN is typically 20 to 30% too narrow, by our tests."], "structure": {"origin_choice": 2, "cell": {"a": 5.54, "c": 29.59}, "sites": [["Y", "16d", 0, 0.25, 0.0375], ["Se", "8a", 0, 0.25, 0.375], ["O", "16e", 0.2403, 0, 0.25], ["O", "32g", 0.1598, 0.0877, 0.8387]], "relaxed_in": "r²SCAN", "starting_structure": "a guess, made by putting other elements into another crystal's structure, and relaxing or resizing it with learned potentials"}, "values": {"electron_mass_mₑ": 0.84, "electron_masses_by_direction_mₑ": {"in the ab plane": 0.9, "along c": 0.73}, "electron_density_of_states_mass_mₑ": 0.8, "effective_density_of_conduction_states_at_300_K_per_cm3": 1.8e+19, "conduction_bottom_at": "Γ", "distance_to_the_next_conduction_band_eV": 0.21, "hole_mass_mₑ": 2.2, "hole_masses_by_direction_mₑ": {"in the ab plane": 1.5, "along c": 13}, "hole_density_of_states_mass_mₑ": 8.3, "effective_density_of_valence_states_at_300_K_per_cm3": 6e+20, "valence_top_at": "near k = (0.46, 0, 0.17)", "distance_to_the_next_valence_band_eV": 0.0}, "ground_state": {"method": "r²SCAN", "program": "dft", "energy_above_hull_meV_per_atom": 0, "magnetic_order": "none"}, "run_times": {"this_property": ["r²SCAN single point with band energies, 6 runs (36 atoms, 25 k-points): from 14 s (bands at 24 k-points) to 1.7 min (bands at 320 k-points) on 16 vCPUs (AMD EPYC), summing to 4.8 min.", "r²SCAN single point with band energies (36 atoms, 25 k-points, bands at 1 k-point): 17 s on 4 vCPUs (AMD EPYC).", "BoltzTraP2, band interpolation and Boltzmann transport (36 atoms, 12 bands, 367 irreducible k-points): 15 s on 4 vCPUs (AMD EPYC).", "Together these used 80 vCPU-minutes."]}}